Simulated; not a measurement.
{"formula": "Cm2SiAt2", "space_group": "P-3m1", "property": "orbital make-up of the electronic states", "method": {"name": "r²SCAN+rVV10, with Löwdin's projections of the states", "program": "our DFT code", "known_error": "In our tests on 61 crystals, our DFT code and VASP agreed within 0.05 eV on a centre and 1 point on a share nine times in ten, but another choice of orbitals often changes a share by 10 to 60% of itself, and typically moves a centre by 0.1 eV, or by 0.3 for an early metal's d and 0.7 for a metal's p."}, "notes": ["Our DFT code projects the states on free atoms' orbitals, made orthogonal by Löwdin's method, and our own script averages over energy, so counts and shares are approximate.", "A shell's centre is the mean energy of the middle 80% of its filled states, over all its element's atoms, and its marks are the means around their 10% and 90% points. Its count includes its share of the bonds, so a formally empty shell has one too.", "Energies are from the Fermi level, and states are counted down to −12 eV, or −17 for Cm 6d, Si 3p and At 6p. A shell may have gaps between its marks, so its centre is a mean and needn't be a level. Weight in a distant band can pull a mark far out, and the centre too.", "In reality the 5f states of Cm are much changed by spin–orbit coupling and by correlation, which are left out, so their figures are only a rough guide.", "Densities of states are of both spins, and are converged to about 5%, except beside narrow peaks and in dips. Those at the Fermi level are averaged over about 0.1 eV, so beside a steep edge they take in its tail.", "The rest of the states lies in shells that aren't named, such as most elements' outer s, or in no orbital, as between the atoms. Most metals' empty p shells aren't projected on, so their neighbours' counts and shares take in part of that weight.", "The d shell of Cm is wide enough to take in part of the neighbours' states, so its weight in the filled states and at the Fermi level can be too high.", "These states are calculated without spin–orbit coupling, which would split At 6p.", "The remaining notes are on the crystal's structure and ground state.", "Nearly all the compounds of At and Cm from which the hull is built are copies of like elements' compounds, so a missing competing phase is likelier than usual.", "Spin–orbit coupling, left out unless a result names it, is strong in At. In our r²SCAN tests it raised four astatides' formation energies by 0.2 eV per At atom, lowered KAtF₄'s by as much, and narrowed the astatides' gaps by up to 0.9 eV."], "caution": "The crystal's structure or ground state is in some doubt; see the notes after the results.", "values": {"filled_shells": {"Cm 6d": {"electrons_per_atom": 2.0, "centre_eV": -2.46, "lower_mark_eV": -8.0, "upper_mark_eV": -0.6}, "Cm 5f": {"electrons_per_atom": 7.1, "centre_eV": -3.43, "lower_mark_eV": -3.6, "upper_mark_eV": -3.1}, "Si 3p": {"electrons_per_atom": 3.1, "centre_eV": -1.13, "lower_mark_eV": -3.0, "upper_mark_eV": -0.5}, "At 6p": {"electrons_per_atom": 5.1, "centre_eV": -3.08, "lower_mark_eV": -4.2, "upper_mark_eV": -1.8}}, "states_at_the_fermi_level_per_eV_per_atom": 0.11, "mean_states_per_eV_per_atom_in_ranges_from_the_fermi_level": {"−1.5 to 0 eV": 0.67, "−0.3 to 0 eV": 0.14, "0 to 0.3 eV": 0.094, "0 to 1.5 eV": 0.32}, "shares_at_the_fermi_level_percent": {"Cm 6d": 56, "Si 3p": 23, "At 6p": 17, "Cm 5f": 3, "the rest": 2}, "states_at_the_fermi_level_per_eV_per_atom_of_its_element": {"Cm 6d": 0.16, "Cm 5f": 0.009, "Si 3p": 0.13, "At 6p": 0.047}}, "structure": {"cell": {"a": 4.295, "c": 10.973}, "sites": [["Cm", "2d", "1/3", "2/3", 0.1438], ["Si", "1a", 0, 0, 0], ["At", "2d", "1/3", "2/3", 0.6598]], "relaxed_in": "r²SCAN+rVV10", "starting_structure": "a guess, made by putting other elements into another crystal's structure, with its cell estimated from like compounds, by learned potentials and a fit to DFT's volumes"}, "ground_state": {"method": "r²SCAN+rVV10", "program": "our DFT code", "energy_above_hull_meV_per_atom": 0, "magnetic_order": "ferromagnetic", "kind_of_order_is_decided_in_this_method": false}, "notes_on_the_results": {"notes": ["Within 1.5 eV of the Fermi level the density of states, per eV and atom and averaged over about 0.1 eV, is highest (1.32) at the upper end of that range. Within 1.5 eV of the Fermi level it is lowest (0.087) at +0.20 eV.", "The remaining notes are on the crystal's structure and ground state.", "The magnetic order is undecided, since the lowest states are too close to rank with confidence.", "r²SCAN+rVV10 can choose the wrong magnetic order in a metal."]}, "run_times": {"this_property": ["Our DFT code, r²SCAN+rVV10 single point with density of states (5 atoms, 400 k-points, 1,944-point k-mesh for the density of states, spin-polarised): 58 s on 16 vCPUs (Intel Xeon)."]}}